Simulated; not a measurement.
{"series": "Reactions of RhH(CO)4 in the gas: exchange at Rh–H", "what_changes": "the other molecule", "about": "These values are gathered from the members' own records, and the series may have further members that aren't given here. A pair of members is compared in the methods that have both. The methods disagree on it if two put it in opposite orders, each by more than any stated margin, and it's otherwise too close to tell if one is within that margin. Signs are counted likewise. A percentage is null where the mean size is within the margin. Agreement between methods doesn't show that they're right.", "quantities": [{"quantity": "the reaction's enthalpy at 298 K, in kJ/mol", "methods_and_checks": ["Single points in def2-TZVPD in PySCF, on ωB97X-D3(BJ) structures (or in a few cases ωB97X-V's) that the learned potential OrbMol-v2 proposed, with harmonic thermal terms. Each is one reaction of free molecules in the gas, which was listed by rule, and the pair may react faster in another way. Against measurements on small molecules, ωB97M-V missed three of our five marks. Its reaction enthalpies are off by 7 kJ/mol on average (8%) in 27 cases with no transition metal, which passed, and by 20 (24%) in 14 with one, which missed. Its 16 rates of abstraction are off threefold on average, which passed. Its 12 other rates are off twentyfold, and their changes between like cases by 106%, which missed. The worst are its only two of transition metals: Ti(NMe2)4 with NH3 is ten million times too slow, for no known reason, and Fe(CO)4 with H2, which changes spin, 20,000 times too fast. Its 20 activation energies are off by 7 kJ/mol (42%), which missed. In that order CCSD(T), which lacks that Ti case, is off by 6%, 16%, elevenfold, eightfold and 21%. Four more cases have no calculated rate. Nearly all the rates are of silanes and germanes, and none is of Mo, W, Ru, Rh or Ir, nor of an exchange between centres, a silylation, an addition to an oxo or a transfer of O."], "members": [{"member": "RhH(CO)4 + Al(CH3)3 → Rh(CH3)(CO)4 + AlH(CH3)2", "ωB97M-V": 77.2, "PW6B95-D3(BJ)": 72.9, "PBE0-D3(BJ)": 75.8, "r²SCAN-D4": 73.7}, {"member": "RhH(CO)4 + AlCl3 → RhCl(CO)4 + AlHCl2", "ωB97M-V": 138.1, "PW6B95-D3(BJ)": 136.1, "PBE0-D3(BJ)": 143.8, "r²SCAN-D4": 149.3}, {"member": "RhH(CO)4 + CH3C(O)OH → Rh(CH3C(O)O)(CO)4 + H2", "ωB97M-V": 54.0, "PW6B95-D3(BJ)": 50.2, "PBE0-D3(BJ)": 61.7, "r²SCAN-D4": 44.1}, {"member": "RhH(CO)4 + CH3CH2OH → Rh(CH3CH2O)(CO)4 + H2", "ωB97M-V": 100.0, "PW6B95-D3(BJ)": 95.8, "PBE0-D3(BJ)": 108.4, "r²SCAN-D4": 89.9}, {"member": "RhH(CO)4 + CH3OH → Rh(CH3O)(CO)4 + H2", "ωB97M-V": 101.5, "PW6B95-D3(BJ)": 97.2, "PBE0-D3(BJ)": 109.9, "r²SCAN-D4": 91.3}, {"member": "RhH(CO)4 + CH3SH → Rh(CH3S)(CO)4 + H2", "ωB97M-V": 19.2, "PW6B95-D3(BJ)": 10.9, "PBE0-D3(BJ)": 15.9, "r²SCAN-D4": 9.5}, {"member": "RhH(CO)4 + Ga(CH3)3 → Rh(CH3)(CO)4 + GaH(CH3)2", "note": "Its own record has doubts.", "ωB97M-V": 65.0, "PW6B95-D3(BJ)": 61.2, "PBE0-D3(BJ)": 63.8, "r²SCAN-D4": 60.4}, {"member": "RhH(CO)4 + HBr → RhBr(CO)4 + H2", "ωB97M-V": -17.4, "PW6B95-D3(BJ)": -23.4, "PBE0-D3(BJ)": -13.9, "r²SCAN-D4": -16.0}, {"member": "RhH(CO)4 + HCOOH → Rh(HCOO)(CO)4 + H2", "ωB97M-V": 48.0, "PW6B95-D3(BJ)": 45.4, "PBE0-D3(BJ)": 61.6, "r²SCAN-D4": 46.2}, {"member": "RhH(CO)4 + HCl → RhCl(CO)4 + H2", "ωB97M-V": 6.1, "PW6B95-D3(BJ)": 1.6, "PBE0-D3(BJ)": 12.6, "r²SCAN-D4": 8.1}, {"member": "RhH(CO)4 + HI → RhI(CO)4 + H2", "ωB97M-V": -36.2, "PW6B95-D3(BJ)": -44.9, "PBE0-D3(BJ)": -37.6, "r²SCAN-D4": -37.1}, {"member": "RhH(CO)4 + In(CH3)3 → Rh(CH3)(CO)4 + InH(CH3)2", "note": "Its own record has doubts.", "ωB97M-V": 51.8, "PW6B95-D3(BJ)": 48.9, "PBE0-D3(BJ)": 50.5, "r²SCAN-D4": 46.6}, {"member": "RhH(CO)4 + N2H4 → Rh(NH2NH)(CO)4 + H2", "note": "Its own record has doubts.", "ωB97M-V": 102.3, "PW6B95-D3(BJ)": 93.0, "PBE0-D3(BJ)": 99.7, "r²SCAN-D4": 78.8}, {"member": "RhH(CO)4 + PH3 → Rh(PH2)(CO)4 + H2", "ωB97M-V": 9.4, "PW6B95-D3(BJ)": 1.1, "PBE0-D3(BJ)": 1.7, "r²SCAN-D4": -1.2}, {"member": "RhH(CO)4 + Si2H6 → Rh(SiH3)(CO)4 + SiH4", "ωB97M-V": -45.2, "PW6B95-D3(BJ)": -42.6, "PBE0-D3(BJ)": -38.9, "r²SCAN-D4": -41.5}, {"member": "RhH(CO)4 + SiH2Cl2 → RhCl(CO)4 + SiH3Cl", "note": "Its own record has doubts.", "ωB97M-V": 88.3, "PW6B95-D3(BJ)": 85.3, "PBE0-D3(BJ)": 93.6, "r²SCAN-D4": 95.9}, {"member": "RhH(CO)4 + SiH3N(CH3)2 → Rh(N(CH3)2)(CO)4 + SiH4", "note": "Its own record has doubts.", "ωB97M-V": 145.7, "PW6B95-D3(BJ)": 140.0, "PBE0-D3(BJ)": 145.9, "r²SCAN-D4": 134.9}, {"member": "RhH(CO)4 + SiH4 → Rh(SiH3)(CO)4 + H2", "ωB97M-V": -26.8, "PW6B95-D3(BJ)": -31.7, "PBE0-D3(BJ)": -34.1, "r²SCAN-D4": -35.0}, {"member": "RhH(CO)4 + Zn(C2H5)2 → Rh(C2H5)(CO)4 + ZnH(C2H5)", "ωB97M-V": 43.2, "PW6B95-D3(BJ)": 41.4, "PBE0-D3(BJ)": 43.6, "r²SCAN-D4": 38.3}], "agreement": {"margin": 4.0, "all methods": {"on_each_member's_sign": {"agree": 17, "disagree": 0, "too_close_to_tell": 2}, "on_each_pair's_order": {"agree": 154, "disagree": 4, "too_close_to_tell": 13}}, "PW6B95-D3(BJ) against ωB97M-V": {"on_each_member's_sign": {"agree": 17, "disagree": 0, "too_close_to_tell": 2}, "on_each_pair's_order": {"agree": 162, "disagree": 0, "too_close_to_tell": 9}, "mean_difference": -4.52, "mean_absolute_difference_as_percent_of_the_mean_size": 7.7, "mean_absolute_difference_in_changes_between_members_as_percent_of_their_mean_size": 4.7}, "PBE0-D3(BJ) against ωB97M-V": {"on_each_member's_sign": {"agree": 18, "disagree": 0, "too_close_to_tell": 1}, "on_each_pair's_order": {"agree": 158, "disagree": 0, "too_close_to_tell": 13}, "mean_difference": 2.09, "mean_absolute_difference_as_percent_of_the_mean_size": 7.8, "mean_absolute_difference_in_changes_between_members_as_percent_of_their_mean_size": 9.9}, "r²SCAN-D4 against ωB97M-V": {"on_each_member's_sign": {"agree": 18, "disagree": 0, "too_close_to_tell": 1}, "on_each_pair's_order": {"agree": 158, "disagree": 4, "too_close_to_tell": 9}, "mean_difference": -4.63, "mean_absolute_difference_as_percent_of_the_mean_size": 11.9, "mean_absolute_difference_in_changes_between_members_as_percent_of_their_mean_size": 13.2}}}, {"quantity": "the enthalpy of the fastest path's highest saddle over the free reactants at 298 K, in kJ/mol", "methods_and_checks": ["Single points in def2-TZVPD in PySCF, on ωB97X-D3(BJ) structures (or in a few cases ωB97X-V's) that the learned potential OrbMol-v2 proposed, with harmonic thermal terms. Each is one reaction of free molecules in the gas, which was listed by rule, and the pair may react faster in another way. Against measurements on small molecules, ωB97M-V missed three of our five marks. Its reaction enthalpies are off by 7 kJ/mol on average (8%) in 27 cases with no transition metal, which passed, and by 20 (24%) in 14 with one, which missed. Its 16 rates of abstraction are off threefold on average, which passed. Its 12 other rates are off twentyfold, and their changes between like cases by 106%, which missed. The worst are its only two of transition metals: Ti(NMe2)4 with NH3 is ten million times too slow, for no known reason, and Fe(CO)4 with H2, which changes spin, 20,000 times too fast. Its 20 activation energies are off by 7 kJ/mol (42%), which missed. In that order CCSD(T), which lacks that Ti case, is off by 6%, 16%, elevenfold, eightfold and 21%. Four more cases have no calculated rate. Nearly all the rates are of silanes and germanes, and none is of Mo, W, Ru, Rh or Ir, nor of an exchange between centres, a silylation, an addition to an oxo or a transfer of O."], "members": [{"member": "RhH(CO)4 + Ga(CH3)3 → Rh(CH3)(CO)4 + GaH(CH3)2", "note": "Its own record has doubts.", "ωB97M-V": 169.2, "PW6B95-D3(BJ)": 160.4, "PBE0-D3(BJ)": 170.8, "r²SCAN-D4": 169.8}, {"member": "RhH(CO)4 + HI → RhI(CO)4 + H2", "ωB97M-V": 111.1, "PW6B95-D3(BJ)": 99.6, "PBE0-D3(BJ)": 98.0, "r²SCAN-D4": 99.1}, {"member": "RhH(CO)4 + In(CH3)3 → Rh(CH3)(CO)4 + InH(CH3)2", "note": "Its own record has doubts.", "ωB97M-V": 163.3, "PW6B95-D3(BJ)": 154.6, "PBE0-D3(BJ)": 166.6, "r²SCAN-D4": 165.4}, {"member": "RhH(CO)4 + Si2H6 → Rh(SiH3)(CO)4 + SiH4", "ωB97M-V": 217.9, "PW6B95-D3(BJ)": 193.6, "PBE0-D3(BJ)": 184.0, "r²SCAN-D4": 172.0}, {"member": "RhH(CO)4 + SiH2Cl2 → RhCl(CO)4 + SiH3Cl", "note": "Its own record has doubts.", "ωB97M-V": 136.8, "PW6B95-D3(BJ)": 127.0, "PBE0-D3(BJ)": 142.5, "r²SCAN-D4": 158.3}, {"member": "RhH(CO)4 + SiH4 → Rh(SiH3)(CO)4 + H2", "ωB97M-V": 224.7, "PW6B95-D3(BJ)": 207.1, "PBE0-D3(BJ)": 196.9, "r²SCAN-D4": 194.1}], "agreement": {"margin": 4.0, "all methods": {"on_each_member's_sign": {"agree": 6, "disagree": 0}, "on_each_pair's_order": {"agree": 14, "disagree": 0, "too_close_to_tell": 1}}, "PW6B95-D3(BJ) against ωB97M-V": {"on_each_member's_sign": {"agree": 6, "disagree": 0}, "on_each_pair's_order": {"agree": 15, "disagree": 0}, "mean_difference": -13.5, "mean_absolute_difference_as_percent_of_the_mean_size": 7.9, "mean_absolute_difference_in_changes_between_members_as_percent_of_their_mean_size": 13.0}, "PBE0-D3(BJ) against ωB97M-V": {"on_each_member's_sign": {"agree": 6, "disagree": 0}, "on_each_pair's_order": {"agree": 15, "disagree": 0}, "mean_difference": -10.7, "mean_absolute_difference_as_percent_of_the_mean_size": 8.3, "mean_absolute_difference_in_changes_between_members_as_percent_of_their_mean_size": 37.4}, "r²SCAN-D4 against ωB97M-V": {"on_each_member's_sign": {"agree": 6, "disagree": 0}, "on_each_pair's_order": {"agree": 14, "disagree": 0, "too_close_to_tell": 1}, "mean_difference": -10.7, "mean_absolute_difference_as_percent_of_the_mean_size": 11.0, "mean_absolute_difference_in_changes_between_members_as_percent_of_their_mean_size": 54.8}}}]}